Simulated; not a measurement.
{"film": "amorphous In–Ge oxide (In:Ge = 5:1)", "defect": "an oxygen vacancy", "series": "Oxygen vacancies in amorphous In–Ge oxide (In:Ge = 5:1), from site to site", "method": "Plane-wave PAW DFT in our DFT code, at the one k-point (¼, ¼, ¼) and at the film's own fixed lattice. r²SCAN found the structures, with the middle of a smooth cutoff at 330 eV in the searches and then at 540 eV. HSE06, DD-PBE0 and HISS are single points at those structures, at 510 eV. DD-PBE0 has 1/ε∞ = 0.26 of exact exchange, by the film's calculated ε∞, and HISS is a double range-separated hybrid. An even number of electrons was relaxed without spin, and then tested for a lower magnetic state in r²SCAN, but in the hybrids only at saddles with a narrow gap. \"HSE06, relaxed\" is no single point, but has each structure converged again in HSE06. At each charge DFT relaxed starting structures about the site, and for a full shell that stayed there a learned potential proposed more. The lowest form at the site was taken, which needn't be the lowest in the cell. Where hops were searched, it then settled, step by step, into any lower minimum that it reaches with its electrons kept, either over less than 0.2 eV or, if that minimum is no hop away, by a way no higher than its lowest hop. Values are for the settled form unless they say otherwise. A vacancy lies at that O site of the perfect film which is left over when all O are matched to those by the least movement, so it can move while trapped electrons stay on some of the same metals. An ionised one often settles at another site, and its main level then includes that move. Annealing, which wasn't done, would let an ionised one find lower sites and the glass close up further about it, and so raise its levels. Where no other start held two electrons, some moved metals or an O by 1 to 3 Å to make room for them, and how fast such a form arises is unknown. A hop moves an O or H by over 1.5 Å to another site, or changes what an H is bonded to. It keeps any trapped electrons at every minimum and saddle on its way, and in r²SCAN has a barrier back of at least 0.15 eV. Its barrier is r²SCAN's highest saddle over the start, with no zero-point energy or correction for images. Where it has several, those within 0.1 eV of that one were tested too, and some lower ones, as where its prefactor is large. Its rate adds the waiting time over any of them that lengthens the wait by a quarter or more in some method. An untested one may still be the slowest. A rate is along that one way, and counts no time in any minimum but the start. A hop's end may fall further. A single hop may be undone, so these aren't the activation energies of diffusion. Climbing-image nudged elastic bands (NEBs) ran towards the likeliest neighbouring minima. A saddle was sought at each hump, and any that converged was relaxed down both sides, until saddles, or NEBs with no hump, joined the two ends, or a few rounds had run. The lowest hops found are given, with each sort of end in turn. Rates are from harmonic transition-state theory with quantum modes and no thermal expansion, times Skodje and Truhlar's tunnelling factor for a parabolic barrier. A prefactor is one saddle's rate divided by exp(−barrier/kT), so it includes the zero-point energy, which the barrier leaves out. Every method's rate has r²SCAN's prefactor, in which any other mode within 15 cm⁻¹ of zero counts as 15. The modes are the whole cell's, at the lower cutoff. Structures and charges are r²SCAN's. A metal counts as bonded to O and to H within 2.65 and 2.45 Å for In and 2.35 and 2.1 Å for Ge. A bond to O is broken or made if it passes that by 0.15 Å on both sides. Coordinates are in Å from the O, the vacant site, the H or the middle of two H.", "film's_making": "The film is modelled by 6 cubic and periodic cells of 155 atoms, with no surface and no hydrogen of their own. They're fully oxidised (In at +3, Ge at +4), so no cation dopes them, and they have no carriers. A learned potential cooled each from a melt, at 30 K/ps from 1,900 to 700 K, at no pressure. Its cations began mixed at random, and cells so small can't show whether they would separate. 1 more of this film's cells was dropped for beginning to crystallise. r²SCAN relaxed the cells to zero pressure, though a cube keeps a shear stress, mostly of 1 to 2 GPa, and aged them: it put a vacancy (neutral, and +2) or a proton at each O, or a hydride beside each metal atom, relaxed, undid that and relaxed again, and kept forms that were over 0.04 eV lower with no O–O or metal–metal bond. A wider search can still find lower ones. A sputtered or ALD film isn't made so, and its structure may differ.", "known_errors": "A random sample of defects was repeated, across some tens of amorphous oxides of In or Sn with various other cations. At the same structures, 55 r²SCAN barriers differed in VASP by 0.04 eV (root mean square; 5% of their mean). Against the RPA at the same structures, 227 barriers differed by 14% of their mean in r²SCAN, 8% in HSE06, 7% in DD-PBE0 and 18% in HISS (root mean squares). On average r²SCAN's were 7% lower, and HISS's 7% higher. The following tests are of the same methods in amorphous In–Ga–Zn oxides, and not in this film. At 34 sites r²SCAN's search was repeated with twice the effort and another seed. Of their 50 lowest barriers, 37 stayed within 0.05 eV. The rest moved by a median of 24%, and three several-fold, mostly as the defect began in another form. At the full cutoff and with opposite finite differences, 12 hops' r²SCAN prefactors moved by 0.08 of a decade (root mean square; 20%), but the harmonic approximation itself wasn't tested. Converged again in cells eight times as large, in r²SCAN at the lower cutoff, 61 barriers moved by 0.10 eV (root mean square; 12% of their mean), and most where the defect rearranges the film widely. Nine more had saddles whose filled level lay over r²SCAN's conduction edge or within 0.3 eV of it, and at least four of those ionised. Even with their electrons kept at the defect, the nine fell by 25% on average (17% in HSE06 at those structures), and two by over 75%. ", "lab_check": "Nothing that this method gives for defects in this film has been checked against measurements. Against six measured amorphous oxides with Sn or Mg, HSE06's gaps were on average 31% too narrow, and HISS's and DD-PBE0's 12 and 15% off (root mean squares). What follows is of the same method in oxides of In, Ga and Zn alone. We found no measured barrier or rate that is known to be this defect's, so these values are unchecked. Models of films' anneals and transistors' drift that were built on like calculations have missed their tests against measurements.", "cell": {"atoms": "In50 Ge10 O95", "side_Å": 12.77, "film's_density_g/cm³": 6.45}, "site": "cell 5, site 82 (In4), an O that was chosen at random, apart from its cell's others", "charges": [{"charge": "+2", "start": {"vacant_O_site_in_the_perfect_film,_which_isn't_the_chosen_one": {"its_metals_(and_how_many_O_each_has)": "In at 2.08 Å (5 O), In at 2.09 Å (6 O), In at 2.10 Å (6 O)", "Bader_charge_e": -1.28, "electron's_potential_energy_over_the_mean_at_O_eV": 0.83}}, "search": "19 relaxations at neighbouring places, 54 NEBs and 57 saddles", "hops": [{"hop": "the vacancy moves", "saddles_on_the_way": 3, "film's_change": {"furthest_move": "O by 1.69 Å", "move_over_0.5_Å": "8 O and 3 In", "bonds_broken": "7 In–O", "bonds_made": "6 In–O"}, "saddle": {"its_unstable_mode_moves_most": "O", "moving_O's_metals": "Ge at 1.73 Å (4 O), In at 2.09 Å (5 O)", "atoms_within_3.5_Å_of_the_moving_O_xyz": "O 0.00 0.00 0.00; Ge -0.93 0.53 1.35; In 0.63 0.55 -1.92; O -0.11 -0.21 2.74; O -0.42 -1.88 -2.07; O 2.33 -0.60 -1.51; O -2.66 0.35 1.06; In 2.66 -1.11 0.44; O -0.83 2.26 1.69; O 1.14 -2.60 0.80; O 0.62 2.68 -1.44; In -0.49 -3.08 -0.30; In -2.31 -0.99 -2.09; O -1.21 0.59 -3.04", "imaginary_wavenumber_cm⁻¹": 73}, "end": {"metals_about_the_emptied_site": "In2Ge"}, "end_over_the_start_eV": {"r²SCAN": 0.15, "HSE06": 0.12, "DD-PBE0": 0.12, "HISS": 0.1, "HSE06, relaxed": 0.14}, "barrier_eV": {"r²SCAN": 0.3, "HSE06": 0.28, "DD-PBE0": 0.29, "HISS": 0.3, "HSE06, relaxed": 0.3}, "barrier's_range_across_methods": {"eV": 0.01, "percent_of_their_mean": 5}, "zero-point_change_eV": 0.01, "rates": {"100 °C": {"prefactor_THz": 0.18, "log10_of_the_rate_per_second": {"r²SCAN": 7.2, "HSE06": 7.4, "DD-PBE0": 7.4, "HISS": 7.3, "HSE06, relaxed": 7.2}, "range_in_decades": 0.2}, "250 °C": {"prefactor_THz": 0.19, "log10_of_the_rate_per_second": {"r²SCAN": 8.4, "HSE06": 8.5, "DD-PBE0": 8.5, "HISS": 8.4, "HSE06, relaxed": 8.4}, "range_in_decades": 0.1}, "400 °C": {"prefactor_THz": 0.2, "log10_of_the_rate_per_second": {"r²SCAN": 9.1, "HSE06": 9.2, "DD-PBE0": 9.2, "HISS": 9.1, "HSE06, relaxed": 9.1}, "range_in_decades": 0.1}}}, {"hop": "the vacancy moves", "saddles_on_the_way": 4, "at_the_highest": "a rearrangement on the way", "film's_change": {"furthest_move": "O by 2.18 Å", "move_over_0.5_Å": "6 O and 6 In", "bonds_broken": "11 In–O", "bonds_made": "9 In–O"}, "saddle": {"its_unstable_mode_moves_most": "O", "moving_O's_metals": "In at 2.00 Å (5 O), In at 2.10 Å (6 O)", "atoms_within_3.5_Å_of_the_moving_O_xyz": "O 0.00 0.00 0.00; In 0.54 -1.56 -1.12; In -0.42 1.90 -0.80; O -1.53 2.09 1.18; O 2.43 -1.68 0.27; O 0.01 1.16 -2.78; In 2.87 0.27 0.88; In -2.91 0.68 0.45; O 0.28 -1.91 2.55; O 1.45 0.71 2.78; O -2.57 1.16 -1.56; O -2.41 -0.28 2.41; O 1.65 -1.19 -2.85", "imaginary_wavenumber_cm⁻¹": 126}, "end": {"metals_about_the_emptied_site": "In3"}, "end_over_the_start_eV": {"r²SCAN": 0.73, "HSE06": 0.63, "DD-PBE0": 0.63, "HISS": 0.58, "HSE06, relaxed": 0.65}, "barrier_eV": {"r²SCAN": 1.06, "HSE06": 1.01, "DD-PBE0": 1.01, "HISS": 1.03, "HSE06, relaxed": 1.02}, "barrier's_range_across_methods": {"eV": 0.05, "percent_of_their_mean": 5}, "zero-point_change_eV": 0.02, "rates": {"100 °C": {"prefactor_THz": 0.81, "log10_of_the_rate_per_second": {"r²SCAN": -2.4, "HSE06": -1.7, "DD-PBE0": -1.8, "HISS": -2.0, "HSE06, relaxed": -1.9}, "range_in_decades": 0.6}, "250 °C": {"prefactor_THz": 0.92, "log10_of_the_rate_per_second": {"r²SCAN": 1.8, "HSE06": 2.3, "DD-PBE0": 2.2, "HISS": 2.0, "HSE06, relaxed": 2.1}, "range_in_decades": 0.5}, "400 °C": {"prefactor_THz": 0.98, "log10_of_the_rate_per_second": {"r²SCAN": 4.1, "HSE06": 4.4, "DD-PBE0": 4.4, "HISS": 4.3, "HSE06, relaxed": 4.3}, "range_in_decades": 0.4}}}, {"hop": "the vacancy moves", "saddles_on_the_way": 4, "film's_change": {"furthest_move": "O by 2.18 Å", "move_over_0.5_Å": "8 O and 5 In", "bonds_broken": "7 In–O", "bonds_made": "4 In–O"}, "saddle": {"its_unstable_mode_moves_most": "O", "moving_O's_metals": "In at 1.98 Å (4 O), In at 2.09 Å (5 O)", "atoms_within_3.5_Å_of_the_moving_O_xyz": "O 0.00 0.00 0.00; In 0.18 1.44 -1.34; In -1.93 -0.75 -0.31; O -0.88 -2.60 -0.46; O -1.90 -0.97 1.95; In 0.92 -2.37 -1.41; O -2.21 0.41 -2.04; O 1.71 -0.13 2.55; O 0.49 0.38 -3.14; In -1.02 0.63 3.14; O 0.99 3.06 0.99", "imaginary_wavenumber_cm⁻¹": 144}, "end": {"metals_about_the_emptied_site": "In4"}, "end_over_the_start_eV": {"r²SCAN": 0.78, "HSE06": 0.6, "DD-PBE0": 0.6, "HISS": 0.47, "HSE06, relaxed": 0.61}, "barrier_eV": {"r²SCAN": 1.08, "HSE06": 0.94, "DD-PBE0": 0.94, "HISS": 0.88, "HSE06, relaxed": 0.94}, "barrier's_range_across_methods": {"eV": 0.2, "percent_of_their_mean": 21}, "zero-point_change_eV": 0.04, "rates": {"100 °C": {"prefactor_THz": 0.37, "log10_of_the_rate_per_second": {"r²SCAN": -3.0, "HSE06": -1.2, "DD-PBE0": -1.2, "HISS": -0.3, "HSE06, relaxed": -1.1}, "range_in_decades": 2.8}, "250 °C": {"prefactor_THz": 0.45, "log10_of_the_rate_per_second": {"r²SCAN": 1.2, "HSE06": 2.6, "DD-PBE0": 2.6, "HISS": 3.2, "HSE06, relaxed": 2.6}, "range_in_decades": 2.0}, "400 °C": {"prefactor_THz": 0.49, "log10_of_the_rate_per_second": {"r²SCAN": 3.6, "HSE06": 4.6, "DD-PBE0": 4.6, "HISS": 5.1, "HSE06, relaxed": 4.7}, "range_in_decades": 1.5}}}]}, {"charge": "0", "start": {"vacant_O_site_in_the_perfect_film": {"its_metals_(and_how_many_O_each_has)": "In at 2.09 Å (6 O), In at 2.16 Å (6 O), In at 2.19 Å (5 O), In at 2.39 Å (6 O)", "Bader_charge_e": -1.28, "electron's_potential_energy_over_the_mean_at_O_eV": 0.15}, "trapped_electrons": {"of_the_highest_filled_level": "In with 5 O has 20% (and gains 0.65 e), In with 4 O has 7% (and gains 0.22 e)", "closest_of_those_metals": "In–In at 3.28 Å, against 3.62 in the perfect film"}}, "search": "13 relaxations at neighbouring places, 13 NEBs and 18 saddles", "ionising": "It can give electrons to the conduction band. In r²SCAN the lowest such way found has its top 0.02 eV over the start. That is only an upper bound, and has no rate, since the band lies well over its true edge at this k-point.", "hops": "None with a converged saddle and its electrons trapped all the way was found within about 3.5 eV, which doesn't show that there is none.", "notes": ["The search went on past any minimum in which its electrons stayed on the same two metals, or in the same lone pair of a Sn, Sb or Ge, and counted that as its own site."]}], "note_on_the_runs": "A run of rough relaxations has up to four, with the time of all and the steps of the longest.", "run_times": ["rough r²SCAN relaxations of a search, in our DFT code, 10 runs (154 atoms): 90 to 880 s each on 4 vCPUs (AMD EPYC, Intel Xeon).", "rough r²SCAN bands, with their saddles and descents, in our DFT code, 67 runs (154 atoms): 189 to 5,702 s each on 4 vCPUs (AMD EPYC, AMD EPYC 9755, Intel Xeon).", "r²SCAN saddle search and single point, in our DFT code, 3 runs (154 atoms): 248 to 350 s each on 8 vCPUs (AMD EPYC 9755).", "single points in HSE06, DD-PBE0, HISS, with the search for lower states, in our DFT code, 6 runs (154 atoms): 35 to 68 s each on one H100.", "HSE06 saddle search and single point, in our DFT code, 3 runs (154 atoms): 27 to 37 s each on one H100.", "r²SCAN relaxation and single point, in our DFT code, 4 runs (154 atoms): 172 to 205 s each on 8 vCPUs (AMD EPYC 9755).", "HSE06 relaxation and single point, in our DFT code, 3 runs (154 atoms): 20 to 26 s each on one H100.", "the whole cell's rough r²SCAN force constants, by finite differences, in our DFT code, 4 runs (154 atoms): 145 to 170 s each on one H100."]}